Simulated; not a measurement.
{"formula": "BTe", "space_group": "R-3m", "property": "orbital make-up of the electronic states", "method": {"name": "r²SCAN+rVV10, with Löwdin's projections of the states", "program": "our DFT code", "known_error": "In our tests on 61 crystals, our DFT code and VASP agreed within 0.05 eV on a centre and 1 point on a share nine times in ten, but another choice of orbitals often changes a share by 10 to 60% of itself, and typically moves a centre by 0.1 eV, or by 0.3 for an early metal's d and 0.7 for a metal's p."}, "notes": ["Our DFT code projects the states on free atoms' orbitals, made orthogonal by Löwdin's method, and our own script averages over energy, so counts and shares are approximate.", "A shell's centre is the mean energy of the middle 80% of its filled states, over all its element's atoms, and its marks are the means around their 10% and 90% points. Its count includes its share of the bonds, so a formally empty shell has one too.", "Energies are from the valence-band top, and states are counted down to −17 eV. A shell may have gaps between its marks, so its centre is a mean and needn't be a level. Weight in a distant band can pull a mark far out, and the centre too.", "The shares of the highest filled and the lowest empty state are means over any states that are degenerate with them. Those within 0.3 eV can differ, since a flatter band nearby can outweigh that state.", "These states are calculated without spin–orbit coupling, which would split Te 5p.", "The remaining notes are on the crystal's structure and ground state.", "The gap in r²SCAN+rVV10 is typically 20 to 30% too narrow, by our tests.", "With spin–orbit coupling a gap in r²SCAN+rVV10 is usually too narrow, so it needn't be nearer the real one than the gap without."], "caution": "Some of these results are doubtful; see the notes after them.", "values": {"filled_shells": {"B 2p": {"electrons_per_atom": 2.5, "centre_eV": null, "lower_mark_eV": null, "upper_mark_eV": -1.6}, "Te 5s": {"electrons_per_atom": 1.6, "centre_eV": -11.6, "lower_mark_eV": -13.8, "upper_mark_eV": -5.3}, "Te 5p": {"electrons_per_atom": 3.8, "centre_eV": -3.6, "lower_mark_eV": -7.8, "upper_mark_eV": -1.4}}, "shares_within_0.3_eV_of_the_valence_band_top_percent": {"Te 5p": 59, "B 2p": 36, "Te 5s": 3, "the rest": 2}, "shares_within_0.3_eV_of_the_conduction_band_bottom_percent": {"B 2p": 34, "Te 5p": 24, "Te 5s": 7, "the rest": 36}, "shares_of_the_highest_filled_state_percent": {"Te 5p": 60, "B 2p": 36, "Te 5s": 2, "the rest": 2}, "shares_of_the_lowest_empty_state_percent": {"Te 5p": 35, "B 2p": 10, "Te 5s": 5, "the rest": 50}}, "structure": {"cell": {"a": 3.572, "c": 22.511}, "sites": [["B", "6c", 0, 0, 0.0372], ["Te", "6c", 0, 0, 0.2507]], "relaxed_in": "r²SCAN+rVV10", "starting_structure": "a guess, made by putting other elements into a known structure and scaling its cell"}, "ground_state": {"method": "r²SCAN+rVV10", "program": "our DFT code", "energy_above_hull_meV_per_atom": 130, "magnetic_order": "none"}, "notes_on_the_results": {"notes": ["Part of B 2p lies far down, among the s bands, which pull its lower mark down to −11.5 eV, and can pull its centre too, which comes out at −4.77 eV, so neither is given as a value.", "The rest of the states lies in shells that aren't named, such as most elements' outer s, or in no orbital, as between the atoms. At the lowest empty state it is so large that the named shells are a poor description."]}, "run_times": {"this_property": ["Our DFT code, r²SCAN+rVV10 single point with density of states (4 atoms, 8×8×8 k-mesh, 18×18×18 k-mesh for the density of states): 7 s on 16 vCPUs (AMD EPYC)."]}}